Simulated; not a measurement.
{"formula": "KAcSe4", "space_group": "P4/nbm", "property": "orbital make-up of the electronic states", "method": {"name": "r²SCAN+rVV10, with Löwdin's projections of the states", "program": "our DFT code", "known_error": "In our tests on 61 crystals, our DFT code and VASP agreed within 0.05 eV on a centre and 1 point on a share nine times in ten, but another choice of orbitals often changes a share by 10 to 60% of itself, and typically moves a centre by 0.1 eV, or by 0.3 for an early metal's d and 0.7 for a metal's p."}, "notes": ["Our DFT code projects the states on free atoms' orbitals, made orthogonal by Löwdin's method, and our own script averages over energy, so counts and shares are approximate.", "A shell's centre is the mean energy of the middle 80% of its filled states, over all its element's atoms, and its marks are the means around their 10% and 90% points. Its count includes its share of the bonds, so a formally empty shell has one too.", "Energies are from the valence-band top, and states are counted down to −12 eV, or −17 for K 3p, Ac 6d and Se 4p. A shell may have gaps between its marks, so its centre is a mean and needn't be a level. Weight in a distant band can pull a mark far out, and the centre too.", "The shares of the highest filled and the lowest empty state are means over any states that are degenerate with them. Those within 0.3 eV can differ, since a flatter band nearby can outweigh that state.", "The rest of the states lies in shells that aren't named, such as most elements' outer s, or in no orbital, as between the atoms. Most metals' empty p shells aren't projected on, so their neighbours' counts and shares take in part of that weight.", "The d shell of Ac is wide enough to take in part of the neighbours' states, so its weight in the filled states can be too high.", "The f shell of Ac is empty in the free atom, so its count is mixed in from other states, and its weight in the filled states depends much on the projection.", "r²SCAN puts the empty f levels of Ac too low, so their share of the lowest empty states can be too high.", "These states are calculated without spin–orbit coupling, which would split Se 4p.", "The remaining notes are on the crystal's structure and ground state.", "The gap in r²SCAN+rVV10 is typically 20 to 30% too narrow, by our tests."], "structure": {"origin_choice": 2, "cell": {"a": 6.534, "c": 8.395}, "sites": [["K", "2a", 0.25, 0.25, 0], ["Ac", "2b", 0.25, 0.25, 0.5], ["Se", "8m", 0.1203, 0.8797, 0.2716]], "relaxed_in": "r²SCAN+rVV10", "starting_structure": "a guess, made by putting other elements into another crystal's structure, and relaxing or resizing it with learned potentials"}, "values": {"filled_shells": {"K 3p": {"electrons_per_atom": 6.0, "centre_eV": -13.73, "lower_mark_eV": -13.9, "upper_mark_eV": -13.6}, "Ac 6d": {"electrons_per_atom": 1.9, "centre_eV": null, "lower_mark_eV": null, "upper_mark_eV": -1.0}, "Ac 5f": {"electrons_per_atom": 0.4, "centre_eV": -2.62, "lower_mark_eV": -9.0, "upper_mark_eV": -0.7}, "Se 4p": {"electrons_per_atom": 4.4, "centre_eV": -2.62, "lower_mark_eV": -5.3, "upper_mark_eV": -0.8}}, "shares_within_0.3_eV_of_the_valence_band_top_percent": {"Se 4p": 87, "Ac 5f": 8, "Ac 6d": 5, "the rest": 1}, "shares_within_0.3_eV_of_the_conduction_band_bottom_percent": {"Se 4p": 60, "Ac 6d": 20, "Ac 5f": 5, "the rest": 16}, "shares_of_the_highest_filled_state_percent": {"Se 4p": 88, "Ac 5f": 9, "Ac 6d": 3}, "shares_of_the_lowest_empty_state_percent": {"Se 4p": 56, "Ac 6d": 22, "Ac 5f": 4, "the rest": 19}}, "ground_state": {"method": "r²SCAN+rVV10", "program": "our DFT code", "energy_above_hull_meV_per_atom": 25, "magnetic_order": "none"}, "notes_on_the_results": {"notes": ["Part of Ac 6d lies far down, among the s bands, which pull its lower mark down to −13.1 eV, and can pull its centre too, which comes out at −3.93 eV, so neither is given as a value.", "The highest energy at which K 3p holds most of the states is −13.57 eV, with no empty range between that and the next filled states."]}, "run_times": {"this_property": ["Our DFT code, r²SCAN+rVV10 single point with density of states (12 atoms, 48 k-points, 567-point k-mesh for the density of states): 31 s on 16 vCPUs (Intel Xeon)."]}}